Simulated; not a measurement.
{"series": "Pairs of Ge on a site of Ga with a defect between the sites in wurtzite GaN, at the charge +2", "what_changes": "the partner", "about": "These values are gathered from the members' own records, and the series may have further members that aren't given here. A pair of members is compared in the methods that have both. The methods disagree on it if two put it in opposite orders, each by more than any stated margin, and it's otherwise too close to tell if one is within that margin. Signs are counted likewise. A percentage is null where the mean size is within the margin. Agreement between methods doesn't show that they're right.", "quantities": [{"quantity": "the relaxation volume with the Fermi level tied to the conduction band's edge, in Å³", "methods_and_checks": ["Plane-wave PAW DFT, from supercells' stresses, with each method on its own lattice. Against measurements, and as a share of their mean size, HSE06 missed the volumes of 12 dopants in Si, Ge, GaAs and diamond by 20% on average, the pressure shifts of 16 levels in Si, Ge, GaAs and InP by 19%, and the traceless dipoles of 6 defects in Si and diamond by 26%, with every clear sign right. Most of those levels' shifts are largely the band's own. No other host was checked, and so no oxide or nitride."], "members": [{"member": "an interstitial F", "note": "In the search this pair lay above its separated parts at every Fermi level, so it isn't bound, and would last only while they can't move.", "HSE06": 24.0, "DD-r²SCAN": 23.4, "r²SCAN": 23.7}, {"member": "an interstitial H", "note": "In the search this pair lay above its separated parts at every Fermi level, so it isn't bound, and would last only while they can't move.", "HSE06": 19.1, "DD-r²SCAN": 18.6, "r²SCAN": 18.8}, {"member": "an interstitial N", "note": "In the search this pair lay above its separated parts at every Fermi level, so it isn't bound, and would last only while they can't move."}]}]}